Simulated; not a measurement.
{"property": "how strain changes a point defect's energies", "host": "β-Si3N4", "formula": "Si3N4", "defect": "P on a site of Si paired with an interstitial O", "symbol": "P_Si–O_i", "method": "Plane-wave PAW DFT, in a supercell of 168 sites with one k-point away from Γ, Gaussian smearing of 0.01 eV and no symmetry, at 0 K and without vibrations, dispersion or spin–orbit coupling. Each charge starts from its own lowest site, structure and spin, which a search of many sites, rebonded shapes and random moves had found in r²SCAN and HSE06, without strain and with an older build. HSE06 relaxed the atoms to 0.005 eV/Å without strain, and to 0.01 at each strain of the series. DD-r²SCAN and r²SCAN each moved the atoms again, without strain. Each method has its own lattice and elastic constants, and its cutoff's middle is 510 eV in HSE06, 570 eV in DD-r²SCAN and 570 eV in r²SCAN. DD-r²SCAN is a dielectric-dependent global hybrid on r²SCAN, whose 24.8% of exact exchange is the inverse of r²SCAN's optical permittivity. Each relaxed cell was searched for lower electronic states, with an open shell's net spin held. A strained one starts from the unstrained structure and magnetic order, so another form may come lower under strain. Dipoles come from the stress less the perfect supercell's, averaged over the defect's own symmetry. Charged formation energies have Kumagai and Oba's correction, with r²SCAN's static permittivity and its slope in the strain. Their dipoles take the band edge's own slope, in place of the program's estimated offset.", "known_error": "Against measurements, and as a share of their mean size, HSE06 missed the volumes of 12 dopants in Si, Ge, GaAs and diamond by 20% on average, the pressure shifts of 16 levels in Si, Ge, GaAs and InP by 19%, and the traceless dipoles of 6 defects in Si and diamond by 26%, with every clear sign right. Most of those levels' shifts are largely the band's own. No other host was checked, and so no oxide or nitride.", "definitions": "Strain and stress are positive in tension. The conventional cell's a lies along x and its b in the plane of x and y, and tensors are listed as xx, yy, zz, yz, xz and xy. The elastic dipole is minus the formation energy's slope in the strain, with the atoms' chemical potentials fixed. The relaxation volume is that energy's slope in the pressure, where 1 Å³ is 6.24 meV/GPa. It's the crystal's change of volume at a fixed number of sites. An atom's listed neighbours are only its nearest, and may leave out bonds that are over about a tenth longer. A charged defect's values depend on where its electrons go, and have the Fermi level tied to the valence band's top unless they name the conduction band. Where a strain splits either edge, dipoles and slopes take its mean, while the series takes the highest valence state and the lowest conduction one. Under biaxial strain the crystal is a film on the named plane with a free face, and under uniaxial stress a bar along the named direction with free sides, both by linear elasticity. Slopes are for the printed orientation under each equivalent plane or direction. The series takes at each sign the one that lowers the energy most, as if the defect could turn. Each charge is oriented and turned by itself, so the difference of two charges' printed slopes needn't be a level's. The values hold only for the printed form and its copies under the host's symmetry. Any form on an unlike site or along an unlike bond wasn't strained, though it can lie close in energy and have slopes of the other sign.", "notes": ["At the charge +1: In the search this pair lay above its separated parts at every Fermi level, so it isn't bound, and would last only while they can't move.", "By the search it can also take the charge -3, at which it wasn't strained.", "All the methods share a supercell and k-point that needn't have the host's symmetry. Where an unpaired electron has nearly equal orbitals to choose from, that can pick one or turn the dipole.", "At a biaxial strain of -2% in HSE06, the charge +1 may have changed its form, as an atom moved 0.49 Å and its energy is 55 meV lower than the stresses account for."], "host_crystal": {"space_group": "P6_3/m", "a_b_c_Å": {"HSE06": [7.598, 7.598, 2.903], "DD-r²SCAN": [7.566, 7.566, 2.892], "r²SCAN": [7.605, 7.605, 2.906]}, "volume_per_atom_Å3": {"HSE06": 10.36, "DD-r²SCAN": 10.24, "r²SCAN": 10.4}, "bulk_modulus_GPa": {"HSE06": 257, "DD-r²SCAN": 269, "r²SCAN": 254}, "elastic_constants_in_HSE06_GPa": {"C11": 439, "C12": 199, "C13": 116, "C33": 571, "C44": 109, "C66": 120}, "band_gap_eV": {"HSE06": 5.78, "DD-r²SCAN": 7.01, "r²SCAN": 4.99}, "gap_under_pressure_meV_per_GPa": {"HSE06": 13.8, "DD-r²SCAN": 14.1, "r²SCAN": 14.4}, "dipole_to_add_per_unit_charge_for_the_conduction_band_in_HSE06_eV": [-4.3, -4.3, 21.1, 0.0, 0.0, 0.0]}, "states": [{"charge": 1, "net_spin_μB": 0, "structure_in_HSE06": {"point_group_within_0.1_Å": "1", "in_words": "One P has 4 N at 1.62 to 1.66 Å, and lies 0.17 Å from a site of Si, which in the perfect crystal has 4 neighbours at a mean 1.73 Å. One O lies between the sites, with 1 N at 1.42 Å and 1 Si at 1.69 Å. The host's other largest moves are N by 0.38 Å and Si by 0.34 Å.", "nearest_atoms_Å": ["P 0.42 0.85 -0.80", "O -0.42 -0.85 0.80", "N -0.30 0.56 0.64", "N 0.56 2.47 -0.77", "N 1.88 0.10 -0.76", "N -0.44 0.26 -2.09", "Si -2.09 -1.06 0.75"]}, "Bader_charges_and_volumes_in_HSE06": "P +3.61 e and 3.4 Å³; O -1.01 e and 12.6 Å³; the perfect host's N -2.39 e and 15.7 Å³; the perfect host's Si +3.19 e and 3.2 Å³", "elastic_dipole_eV": {"HSE06": [4.1, 11.3, 1.7, -0.6, -1.4, 8.0], "DD-r²SCAN": [3.7, 11.3, 1.6, -0.7, -1.4, 8.5], "r²SCAN": [3.7, 10.8, 1.9, -0.6, -1.4, 8.2]}, "relaxation_volume_Å3": {"HSE06": 3.6, "DD-r²SCAN": 3.4, "r²SCAN": 3.5}, "relaxation_volume_with_the_Fermi_level_at_the_conduction_band_Å3": {"HSE06": 5.9, "DD-r²SCAN": 5.7, "r²SCAN": 5.8}, "slopes_of_the_formation_energy": {"meV_per_%_of_biaxial_strain": {"(0 0 1)": {"HSE06": -147, "DD-r²SCAN": -144, "r²SCAN": -137}}, "meV_per_%_of_strain_under_uniaxial_stress": {"[1 0 0]": {"HSE06": 9, "DD-r²SCAN": 13, "r²SCAN": 11}, "[1 1 0]": {"HSE06": -167, "DD-r²SCAN": -173, "r²SCAN": -165}, "[0 1 0]": {"HSE06": 31, "DD-r²SCAN": 36, "r²SCAN": 36}}}}, {"charge": 0, "net_spin_μB": 1, "structure_in_HSE06": {"point_group_within_0.04_Å": "m", "in_words": "One P lies between the sites, with 1 O at 1.48 Å and 3 N at 1.66 to 1.68 Å. One O lies between the sites, with 1 P at 1.48 Å. A site of Si, which in the perfect crystal has 4 neighbours at a mean 1.73 Å, is empty, with 4 N at 1.71 to 1.83 Å from its middle. The largest moments, in μB, are 0.68 on N.", "nearest_atoms_Å": ["O -1.23 0.61 0.00", "P 0.10 -0.04 0.00", "N -0.24 -1.66 0.00", "N 0.95 0.42 -1.37", "N 0.95 0.42 1.37", "N 2.60 -1.68 0.00"]}, "Bader_charges_and_volumes_in_HSE06": "P +3.65 e and 3.2 Å³; O -1.56 e and 13.5 Å³", "elastic_dipole_eV": {"HSE06": [7.8, 10.8, -9.6, 0.0, 0.0, -1.2], "DD-r²SCAN": [7.7, 11.5, -9.9, 0.0, 0.0, -1.0], "r²SCAN": [7.8, 11.3, -9.9, 0.0, 0.0, -1.1]}, "relaxation_volume_Å3": {"HSE06": 2.2, "DD-r²SCAN": 2.1, "r²SCAN": 2.2}, "slopes_of_the_formation_energy": {"meV_per_%_of_biaxial_strain": {"(0 0 1)": {"HSE06": -225, "DD-r²SCAN": -232, "r²SCAN": -231}}, "meV_per_%_of_strain_under_uniaxial_stress": {"[1 0 0]": {"HSE06": -43, "DD-r²SCAN": -40, "r²SCAN": -41}, "[1 1 0]": {"HSE06": -61, "DD-r²SCAN": -67, "r²SCAN": -66}, "[0 1 0]": {"HSE06": -90, "DD-r²SCAN": -93, "r²SCAN": -93}}}}, {"charge": -1, "net_spin_μB": 0, "structure_in_HSE06": {"point_group_within_0.1_Å": "m", "in_words": "One P lies between the sites, with 1 O at 1.48 Å and 3 N at 1.66 to 1.69 Å. One O lies between the sites, with 1 P at 1.48 Å. A site of Si, which in the perfect crystal has 4 neighbours at a mean 1.73 Å, is empty, with 4 N at 1.71 to 1.80 Å from its middle.", "nearest_atoms_Å": ["O -1.22 0.61 0.00", "P 0.11 -0.05 0.00", "N -0.26 -1.67 0.00", "N 0.94 0.43 -1.39", "N 0.94 0.43 1.38", "N 2.56 -1.65 0.00"]}, "Bader_charges_and_volumes_in_HSE06": "P +3.65 e and 3.2 Å³; O -1.57 e and 13.6 Å³", "elastic_dipole_eV": {"HSE06": [5.9, 8.9, -5.7, 0.0, 0.0, -0.4], "DD-r²SCAN": [5.9, 9.5, -6.1, 0.0, 0.0, -0.3], "r²SCAN": [6.1, 9.6, -5.7, 0.0, 0.0, -0.4]}, "relaxation_volume_Å3": {"HSE06": 2.1, "DD-r²SCAN": 2.1, "r²SCAN": 2.3}, "relaxation_volume_with_the_Fermi_level_at_the_conduction_band_Å3": {"HSE06": -0.1, "DD-r²SCAN": -0.2, "r²SCAN": 0.0}, "slopes_of_the_formation_energy": {"meV_per_%_of_biaxial_strain": {"(0 0 1)": {"HSE06": -172, "DD-r²SCAN": -179, "r²SCAN": -179}}, "meV_per_%_of_strain_under_uniaxial_stress": {"[1 0 0]": {"HSE06": -28, "DD-r²SCAN": -25, "r²SCAN": -27}, "[1 1 0]": {"HSE06": -55, "DD-r²SCAN": -61, "r²SCAN": -60}, "[0 1 0]": {"HSE06": -65, "DD-r²SCAN": -68, "r²SCAN": -69}}}}], "levels": [{"transition": "(+1/0)", "above_the_valence_band_eV": {"HSE06": 1.35, "DD-r²SCAN": 1.62, "r²SCAN": 0.43}, "growth_of_its_distance_from_the_valence_band_meV_per_GPa": {"HSE06": -9, "DD-r²SCAN": -8, "r²SCAN": -8}, "growth_of_its_distance_from_the_conduction_band_meV_per_GPa": {"HSE06": 23, "DD-r²SCAN": 22, "r²SCAN": 22}}, {"transition": "(0/-1)", "above_the_valence_band_eV": {"HSE06": 1.62, "DD-r²SCAN": 2.25, "r²SCAN": 1.06}, "growth_of_its_distance_from_the_valence_band_meV_per_GPa": {"HSE06": 0, "DD-r²SCAN": 0, "r²SCAN": 0}, "growth_of_its_distance_from_the_conduction_band_meV_per_GPa": {"HSE06": 14, "DD-r²SCAN": 15, "r²SCAN": 14}}], "agreement_of_the_methods": "Each of the defect's volumes and slopes has 3 methods. Of the 19 that aren't close to zero, they agree on every sign, and their range is a median 7% of the largest size. They agree on the order of the charges' volumes.", "series_in_HSE06": {"hydrostatic_pressure": {"volume_change_%": [-1.5, 0.0, 1.5], "pressure_GPa": [3.96, 0.0, -3.74], "band_gap_eV": [5.837, 5.784, 5.731], "charge_+1": {"change_in_formation_energy_meV": [84, 0, -92], "the_same_at_the_conduction_band_meV": [137, 0, -145], "mean_distance_from_P_to_its_4_nearest_N_Å": [1.635, 1.641, 1.647], "mean_distance_from_O_to_its_1_nearest_N_Å": [1.426, 1.42, 1.416]}, "charge_0": {"change_in_formation_energy_meV": [48, 0, -56], "mean_distance_from_P_to_its_1_nearest_O_Å": [1.479, 1.479, 1.479], "mean_distance_from_O_to_its_1_nearest_P_Å": [1.479, 1.479, 1.479]}, "charge_-1": {"change_in_formation_energy_meV": [45, 0, -54], "mean_distance_from_P_to_its_1_nearest_O_Å": [1.484, 1.483, 1.483], "mean_distance_from_O_to_its_1_nearest_P_Å": [1.484, 1.483, 1.483]}, "(+1/0)_above_the_valence_band_eV": [1.313, 1.349, 1.386], "(0/-1)_above_the_valence_band_eV": [1.614, 1.617, 1.619]}, "biaxial_strain_on_(0 0 1)": {"strain_%": [-2.0, -1.0, 0.0, 1.0, 2.0], "stress_GPa": [-12.24, -6.02, 0.0, 5.8, 11.34], "volume_change_per_unit_strain": 1.59, "band_gap_eV": [5.433, 5.61, 5.784, 5.918, 5.763], "rise_of_the_valence_top_beyond_its_mean_slope_meV": [2, 1, 0, 1, 4], "charge_+1": {"change_in_formation_energy_meV": [129, 130, 0, -163, -349], "the_same_at_the_conduction_band_meV": [-222, -43, 0, -28, -370], "mean_distance_from_P_to_its_4_nearest_N_Å": [1.641, 1.636, 1.641, 1.647, 1.654], "mean_distance_from_O_to_its_1_nearest_N_Å": [1.46, 1.435, 1.42, 1.411, 1.404]}, "charge_0": {"change_in_formation_energy_meV": [402, 213, 0, -236, -493], "mean_distance_from_P_to_its_1_nearest_O_Å": [1.483, 1.481, 1.479, 1.477, 1.476], "mean_distance_from_O_to_its_1_nearest_P_Å": [1.483, 1.481, 1.479, 1.477, 1.476]}, "charge_-1": {"change_in_formation_energy_meV": [285, 157, 0, -183, -393], "mean_distance_from_P_to_its_1_nearest_O_Å": [1.49, 1.486, 1.483, 1.481, 1.479], "mean_distance_from_O_to_its_1_nearest_P_Å": [1.49, 1.486, 1.483, 1.481, 1.479]}, "(+1/0)_above_the_valence_band_eV": [1.622, 1.432, 1.349, 1.276, 1.205], "(0/-1)_above_the_valence_band_eV": [1.5, 1.561, 1.617, 1.67, 1.717], "notes": ["At -2%, the two levels of the charge 0 are in reverse order, so it isn't stable at any Fermi level there."]}, "uniaxial_stress_along_[1 0 0]_unless_another_is_named": {"strain_%": [-1.0, 0.0, 1.0], "stress_GPa": [-3.38, 0.0, 3.43], "volume_change_per_unit_strain": 0.46, "band_gap_eV": [5.732, 5.784, 5.831], "charge_+1": {"direction": ["[0 1 0]", null, "[1 1 0]"], "change_in_formation_energy_meV": [-29, 0, -170], "the_same_at_the_conduction_band_meV": [-81, 0, -123], "mean_distance_from_P_to_its_4_nearest_N_Å": [1.64, 1.641, 1.643], "mean_distance_from_O_to_its_1_nearest_N_Å": [1.423, 1.42, 1.417]}, "charge_0": {"direction": ["[1 0 0]", null, "[0 1 0]"], "change_in_formation_energy_meV": [41, 0, -96], "mean_distance_from_P_to_its_1_nearest_O_Å": [1.478, 1.479, 1.479], "mean_distance_from_O_to_its_1_nearest_P_Å": [1.478, 1.479, 1.479]}, "charge_-1": {"direction": ["[1 0 0]", null, "[0 1 0]"], "change_in_formation_energy_meV": [23, 0, -72], "mean_distance_from_P_to_its_1_nearest_O_Å": [1.483, 1.483, 1.483], "mean_distance_from_O_to_its_1_nearest_P_Å": [1.483, 1.483, 1.483]}, "(+1/0)_above_the_valence_band_eV": [1.419, 1.349, 1.423], "(0/-1)_above_the_valence_band_eV": [1.599, 1.617, 1.641]}}, "run_times": ["HSE06 relaxation and search for lower states of the perfect supercell, in the DFT code (168 atoms): 25 s on one H200.", "HSE06 relaxation and search for lower states, in the DFT code, 4 runs (169 atoms): 23 to 32 s each on one H200.", "HSE06 relaxations and searches for lower states under strain of the perfect supercell, in the DFT code, 4 runs (168 atoms): 36 to 72 s each on one H200.", "HSE06 relaxations and searches for lower states under strain of the perfect supercell, in the DFT code (168 atoms): 38 s on one H100.", "HSE06 relaxations and searches for lower states under strain, in the DFT code (169 atoms): 153 s on one H100.", "HSE06 relaxations and searches for lower states under strain, in the DFT code, 2 runs (169 atoms): 130 to 138 s each on one H200.", "DD-r²SCAN relaxation and search for lower states of the perfect supercell, in the DFT code (168 atoms): 33 s on one H100.", "DD-r²SCAN relaxation and search for lower states, in the DFT code, 3 runs (169 atoms): 31 to 33 s each on one H200.", "r²SCAN relaxation and search for lower states of the perfect supercell, in the DFT code (168 atoms): 95 s on 8 vCPUs (AMD EPYC).", "r²SCAN relaxation and search for lower states, in the DFT code, 3 runs (169 atoms): 147 to 218 s each on 8 vCPUs (Intel Xeon)."]}